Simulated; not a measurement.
{"formula": "Mg4Rh7Sb6", "space_group": "Im-3m", "property": "orbital make-up of the electronic states", "method": {"name": "r²SCAN, with Löwdin's projections of the states", "program": "our DFT code", "known_error": "In our tests on 61 crystals, our DFT code and VASP agreed within 0.05 eV on a centre and 1 point on a share nine times in ten, but another choice of orbitals often changes a share by 10 to 60% of itself, and typically moves a centre by 0.1 eV, or by 0.3 for an early metal's d and 0.7 for a metal's p."}, "notes": ["Our DFT code projects the states on free atoms' orbitals, made orthogonal by Löwdin's method, and our own script averages over energy, so counts and shares are approximate.", "A shell's centre is the mean energy of the middle 80% of its filled states, over all its element's atoms, and its marks are the means around their 10% and 90% points. Its count includes its share of the bonds, so a formally empty shell has one too.", "Energies are from the Fermi level, and states are counted down to −12 eV, or −17 for Sb 5s and Sb 5p. A shell may have gaps between its marks, so its centre is a mean and needn't be a level. Weight in a distant band can pull a mark far out, and the centre too.", "Densities of states are of both spins, and are converged to about 5%, except beside narrow peaks and in dips. Those at the Fermi level are averaged over about 0.1 eV, so beside a steep edge they take in its tail.", "The rest of the states lies in shells that aren't named, such as most elements' outer s, or in no orbital, as between the atoms. Most metals' empty p shells aren't projected on, so their neighbours' counts and shares take in part of that weight.", "These states are calculated without spin–orbit coupling, which would split Sb 5p."], "values": {"filled_shells": {"Rh 4d": {"electrons_per_atom": 8.6, "centre_eV": -2.76, "lower_mark_eV": -5.0, "upper_mark_eV": -1.2}, "Sb 5s": {"electrons_per_atom": 1.6, "centre_eV": -10.46, "lower_mark_eV": -11.9, "upper_mark_eV": -5.4}, "Sb 5p": {"electrons_per_atom": 3.6, "centre_eV": -4.25, "lower_mark_eV": -6.5, "upper_mark_eV": -1.4}}, "states_at_the_fermi_level_per_eV_per_atom": 0.26, "mean_states_per_eV_per_atom_in_ranges_from_the_fermi_level": {"−1.5 to 0 eV": 0.61, "−0.3 to 0 eV": 0.27, "0 to 0.3 eV": 0.28, "0 to 1.5 eV": 0.4}, "shares_at_the_fermi_level_percent": {"Rh 4d": 54, "Sb 5p": 27, "Sb 5s": 6, "the rest": 14}, "states_at_the_fermi_level_per_eV_per_atom_of_its_element": {"Rh 4d": 0.34, "Sb 5s": 0.043, "Sb 5p": 0.2}}, "structure": {"cell": {"a": 8.503}, "sites": [["Mg", "8c", 0.25, 0.25, 0.25], ["Rh", "2a", 0, 0, 0], ["Rh", "12d", 0.25, 0, 0.5], ["Sb", "12e", 0.3135, 0, 0]], "relaxed_in": "r²SCAN", "starting_structure": "a guess, made by putting other elements into another crystal's structure, and relaxing or resizing it with learned potentials"}, "ground_state": {"method": "r²SCAN", "program": "our DFT code", "energy_above_hull_meV_per_atom": 36, "magnetic_order": "none"}, "notes_on_the_results": {"notes": ["Within 1.5 eV of the Fermi level the density of states, per eV and atom and averaged over about 0.1 eV, is highest (2.04) at −1.35 eV. It stays above half of that from −1.73 to −1.23 eV, which reaches beyond those 1.5 eV. Within 1.5 eV of the Fermi level it is lowest (0.18) at −0.70 eV."]}, "run_times": {"this_property": ["Our DFT code, r²SCAN single point with density of states (17 atoms, 6×6×6 k-mesh, 11×11×11 k-mesh for the density of states): 19 s on 16 vCPUs (AMD EPYC)."]}}